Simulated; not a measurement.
{"formula": "MgTa2O6", "space_group": "Pbcn", "property": "Raman spectrum", "method": {"name": "harmonic modes at Γ, from force constants, Born charges and Raman tensors by perturbation theory in r²SCAN, with Placzek's formula for a powder's areas at 532 nm and 300 K, off resonance", "program": "The DFT code, with our own scripts for the modes, their symmetries and their areas", "known_error": "In our tests on 40 insulators, half of 110 measured Raman lines were met within 1.4%, and nine in ten within 7%; the line of largest area was the one that is measured strongest in 8 of 10 crystals (whose spectra we took from memory), and no efficiency was set against a measured one."}, "notes": ["Strongest means of largest area. Widths aren't calculated, and a narrow line may stand taller.", "Only a few kinds of bond are examined in naming a mode's motion, so it may also stretch others.", "The values leave out spin–orbit coupling.", "The remaining notes are on the crystal's structure and ground state.", "In a wide-gap oxide of Ti, V, Nb, Ta, Mo or W, the gap in r²SCAN is typically 0 to 15% below the measured edge of absorption, by our tests."], "values": {"lines_allowed_by_symmetry": 54, "strongest_line_cm-1": 910, "strongest_line_percent_of_area": 29, "strongest_line_efficiency_1e-9_per_cm_per_sr": 220, "total_efficiency_1e-9_per_cm_per_sr": 760, "lines": [{"frequency_cm-1": 62, "symmetry": "B3g", "area_percent_of_strongest": "<1", "kinetic_energy_and_motion": "Ta 84%, O 16%"}, {"frequency_cm-1": 64, "symmetry": "Ag", "area_percent_of_strongest": 1, "kinetic_energy_and_motion": "Ta 86%"}, {"frequency_cm-1": 98, "symmetry": "B2g", "area_percent_of_strongest": "<1", "kinetic_energy_and_motion": "Ta 85%, O 15%"}, {"frequency_cm-1": 118, "symmetry": "B1g", "area_percent_of_strongest": "<1", "kinetic_energy_and_motion": "Ta 86%"}, {"frequency_cm-1": 119, "symmetry": "B3g", "area_percent_of_strongest": 3, "kinetic_energy_and_motion": "Ta 93%"}, {"frequency_cm-1": 123, "symmetry": "B2g", "area_percent_of_strongest": 2, "kinetic_energy_and_motion": "Ta 86%"}, {"frequency_cm-1": 137, "symmetry": "Ag", "area_percent_of_strongest": "<1", "kinetic_energy_and_motion": "Ta 85%"}, {"frequency_cm-1": 157, "symmetry": "B1g", "area_percent_of_strongest": 2, "kinetic_energy_and_motion": "Ta 84%, O 15%"}, {"frequency_cm-1": 168, "symmetry": "B1g", "area_percent_of_strongest": "<1", "kinetic_energy_and_motion": "Ta 88%"}, {"frequency_cm-1": 177, "symmetry": "B2g", "area_percent_of_strongest": 4, "kinetic_energy_and_motion": "Ta 86%"}, {"frequency_cm-1": 192, "symmetry": "Ag", "area_percent_of_strongest": 7, "kinetic_energy_and_motion": "Ta 76%, O 24%"}, {"frequency_cm-1": 197, "symmetry": "B3g", "area_percent_of_strongest": "<1", "kinetic_energy_and_motion": "O 49%, Ta 47%"}, {"frequency_cm-1": 216, "symmetry": "B3g", "area_percent_of_strongest": 1, "kinetic_energy_and_motion": "O 58%, Ta 31%"}, {"frequency_cm-1": 229, "symmetry": "B1g", "area_percent_of_strongest": "<1", "kinetic_energy_and_motion": "O 70%"}, {"frequency_cm-1": 238, "symmetry": "Ag", "area_percent_of_strongest": 14, "kinetic_energy_and_motion": "O 87%"}, {"frequency_cm-1": 264, "symmetry": "B1g", "area_percent_of_strongest": "<1", "kinetic_energy_and_motion": "Mg 62%, O 36%"}, {"frequency_cm-1": 265, "symmetry": "B3g", "area_percent_of_strongest": 6, "kinetic_energy_and_motion": "Mg 75%, O 24%"}, {"frequency_cm-1": 266, "symmetry": "B2g", "area_percent_of_strongest": 1, "kinetic_energy_and_motion": "O 86%"}, {"frequency_cm-1": 272, "symmetry": "Ag", "area_percent_of_strongest": 9, "kinetic_energy_and_motion": "O 54%, Mg 35%"}, {"frequency_cm-1": 287, "symmetry": "B2g", "area_percent_of_strongest": "<1", "kinetic_energy_and_motion": "O 55%, Mg 41%"}, {"frequency_cm-1": 287, "symmetry": "B3g", "area_percent_of_strongest": 4, "kinetic_energy_and_motion": "O 98%"}, {"frequency_cm-1": 300, "symmetry": "Ag", "area_percent_of_strongest": 22, "kinetic_energy_and_motion": "O 90%"}, {"frequency_cm-1": 317, "symmetry": "Ag", "area_percent_of_strongest": 6, "kinetic_energy_and_motion": "O 62%, Mg 31%"}, {"frequency_cm-1": 318, "symmetry": "B2g", "area_percent_of_strongest": "<1", "kinetic_energy_and_motion": "O 75%, Mg 21%"}, {"frequency_cm-1": 321, "symmetry": "B1g", "area_percent_of_strongest": 3, "kinetic_energy_and_motion": "O 91%"}, {"frequency_cm-1": 332, "symmetry": "B3g", "area_percent_of_strongest": 2, "kinetic_energy_and_motion": "O 67%, Ta 23%"}, {"frequency_cm-1": 333, "symmetry": "B1g", "area_percent_of_strongest": "<1", "kinetic_energy_and_motion": "O 63%, Mg 35%"}, {"frequency_cm-1": 342, "symmetry": "B2g", "area_percent_of_strongest": 6, "kinetic_energy_and_motion": "O 76%, Mg 23%"}, {"frequency_cm-1": 358, "symmetry": "Ag", "area_percent_of_strongest": 12, "kinetic_energy_and_motion": "O 84%, Mg 16%"}, {"frequency_cm-1": 365, "symmetry": "B3g", "area_percent_of_strongest": "<1", "kinetic_energy_and_motion": "Mg 75%, O 22%"}, {"frequency_cm-1": 383, "symmetry": "B1g", "area_percent_of_strongest": "<1", "kinetic_energy_and_motion": "Mg 62%, O 32%"}, {"frequency_cm-1": 406, "symmetry": "B3g", "area_percent_of_strongest": 4, "kinetic_energy_and_motion": "O 78%, Mg 21%"}, {"frequency_cm-1": 412, "symmetry": "Ag", "area_percent_of_strongest": 27, "kinetic_energy_and_motion": "O 92%"}, {"frequency_cm-1": 415, "symmetry": "B2g", "area_percent_of_strongest": "<1", "kinetic_energy_and_motion": "O 97%"}, {"frequency_cm-1": 417, "symmetry": "B1g", "area_percent_of_strongest": 5, "kinetic_energy_and_motion": "O 86%"}, {"frequency_cm-1": 448, "symmetry": "B3g", "area_percent_of_strongest": "<1", "kinetic_energy_and_motion": "O 92%; stretches Ta–O"}, {"frequency_cm-1": 463, "symmetry": "B1g", "area_percent_of_strongest": 2, "kinetic_energy_and_motion": "O 100%"}, {"frequency_cm-1": 471, "symmetry": "B3g", "area_percent_of_strongest": "<1", "kinetic_energy_and_motion": "O 98%"}, {"frequency_cm-1": 476, "symmetry": "B2g", "area_percent_of_strongest": "<1", "kinetic_energy_and_motion": "O 96%"}, {"frequency_cm-1": 524, "symmetry": "B2g", "area_percent_of_strongest": 9, "kinetic_energy_and_motion": "O 99%; stretches Ta–O"}, {"frequency_cm-1": 527, "symmetry": "Ag", "area_percent_of_strongest": 17, "kinetic_energy_and_motion": "O 99%; stretches Ta–O"}, {"frequency_cm-1": 530, "symmetry": "B1g", "area_percent_of_strongest": "<1", "kinetic_energy_and_motion": "O 96%; stretches Ta–O"}, {"frequency_cm-1": 544, "symmetry": "Ag", "area_percent_of_strongest": 30, "kinetic_energy_and_motion": "O 97%; stretches Ta–O"}, {"frequency_cm-1": 596, "symmetry": "B1g", "area_percent_of_strongest": 5, "kinetic_energy_and_motion": "O 98%; stretches Ta–O"}, {"frequency_cm-1": 622, "symmetry": "B3g", "area_percent_of_strongest": 10, "kinetic_energy_and_motion": "O 98%; stretches Ta–O"}, {"frequency_cm-1": 629, "symmetry": "B2g", "area_percent_of_strongest": "<1", "kinetic_energy_and_motion": "O 92%; stretches Ta–O"}, {"frequency_cm-1": 652, "symmetry": "Ag", "area_percent_of_strongest": 9, "kinetic_energy_and_motion": "O 95%; stretches Ta–O"}, {"frequency_cm-1": 697, "symmetry": "B1g", "area_percent_of_strongest": 1, "kinetic_energy_and_motion": "O 95%; stretches Ta–O"}, {"frequency_cm-1": 735, "symmetry": "B3g", "area_percent_of_strongest": 1, "kinetic_energy_and_motion": "O 95%; stretches Ta–O"}, {"frequency_cm-1": 825, "symmetry": "B2g", "area_percent_of_strongest": "<1", "kinetic_energy_and_motion": "O 95%; stretches Ta–O"}, {"frequency_cm-1": 860, "symmetry": "B1g", "area_percent_of_strongest": 1, "kinetic_energy_and_motion": "O 97%; stretches Ta–O"}, {"frequency_cm-1": 868, "symmetry": "B3g", "area_percent_of_strongest": 1, "kinetic_energy_and_motion": "O 97%; stretches Ta–O"}, {"frequency_cm-1": 910, "symmetry": "Ag", "area_percent_of_strongest": 100, "kinetic_energy_and_motion": "O 94%; stretches Ta–O"}, {"frequency_cm-1": 912, "symmetry": "B2g", "area_percent_of_strongest": 2, "kinetic_energy_and_motion": "O 94%; stretches Ta–O"}], "optical_modes_by_where_symmetry_allows_them": {"Raman": "13Ag + 14B1g + 13B2g + 14B3g", "infrared": "13B1u + 12B2u + 13B3u", "neither Raman nor infrared": "13Au"}, "mean_electronic_permittivity": 4.19}, "structure": {"cell": {"a": 14.19, "b": 5.713, "c": 5.038}, "sites": [["Mg", "4c", 0, 0.1606, 0.25], ["Ta", "8d", 0.1598, 0.3215, 0.7424], ["O", "8d", 0.0793, 0.1155, 0.5902], ["O", "8d", 0.0962, 0.3952, 0.0712], ["O", "8d", 0.2442, 0.3745, 0.4176]], "relaxed_in": "r²SCAN", "starting_structure": "a guess, made by putting other elements into another crystal's structure, and relaxing or resizing it with learned potentials"}, "ground_state": {"method": "r²SCAN", "program": "dft", "energy_above_hull_meV_per_atom": 0, "magnetic_order": "none"}, "notes_on_the_results": {"notes": ["In the vibration at 910 cm⁻¹, with the largest move of an atom taken as 0.1 Å, the first-order changes of length include −0.01 to +0.11 Å for Ta–O (1.81 to 2.05 Å long, and changing most at 1.81) and −0.07 to −0.02 Å for Mg–O (2.07 to 2.11 Å long, and changing most at 2.10).", "For the three strongest lines, the sites with at least 15% of the kinetic energy are: O1 (90%) in the Ag line at 910 cm⁻¹; O3 (73%) and O2 (21%) in the Ag line at 544 cm⁻¹; O3 (40%), O1 (28%) and O2 (24%) in the Ag line at 412 cm⁻¹. An element's sites are numbered in the structure's order.", "A separate calculation of its harmonic spectrum, by frozen waves, found no imaginary mode at its own wavevectors."]}, "run_times": {"this_property": ["r²SCAN DFPT Γ-point phonons, permittivity and Born charges with their ground state (36 atoms, 24 k-points, further k-points of its own for the field's response): 77 s on 16 vCPUs (AMD EPYC).", "r²SCAN DFPT Raman tensors and χ⁽²⁾ with their ground state (36 atoms, 18 k-points, 32-point k-mesh for the density and further k-points of its own for the field's response): 85 s on 16 vCPUs (AMD EPYC).", "Together these used 43 vCPU-minutes."]}}